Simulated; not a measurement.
{"formula": "RaPbTeO6", "space_group": "P312", "property": "Bader charges", "method": {"name": "r²SCAN, with Bader's analysis of the density", "program": "our DFT code", "known_error": "In our tests on over 100 crystals, our DFT code's and VASP's mean charges of an element differed by 0.01 e in the median, and by about 0.3 e at most, in perchlorates, where our DFT code's match a calculation with all the electrons."}, "notes": ["A Bader charge is not an oxidation state: in a salt it's usually smaller, and in an alloy it also counts how the atoms share the space.", "Our own script averages the atoms' charges, and gives any maximum of the density on a bond between two like atoms of a non-metal or metalloid to those atoms.", "The values leave out spin–orbit coupling.", "The remaining notes are on the crystal's structure and ground state.", "Nearly all the compounds of Ra from which the hull is built are copies of like elements' compounds, so a missing competing phase is likelier than usual.", "The gap in r²SCAN is typically 20 to 30% too narrow, by our tests."], "values": {"mean_charges_e": {"Ra": 1.75, "Pb": 2.15, "Te": 3.37, "O": -1.21}, "mean_basin_volumes_Å3": {"Ra": 30.7, "Pb": 14.4, "Te": 8.8, "O": 16.7}}, "structure": {"cell": {"a": 5.515, "c": 5.913}, "sites": [["Ra", "1a", 0, 0, 0], ["Pb", "1d", "1/3", "2/3", 0.5], ["Te", "1f", "2/3", "1/3", 0.5], ["O", "6l", 0.3988, 0.0317, 0.6919]], "relaxed_in": "r²SCAN", "starting_structure": "a guess, made by putting other elements into another crystal's structure, with its cell estimated from like compounds, by learned potentials and a fit to DFT's volumes"}, "ground_state": {"method": "r²SCAN", "program": "our DFT code", "energy_above_hull_meV_per_atom": 0, "magnetic_order": "none"}, "run_times": {"this_property": ["Our DFT code, r²SCAN single point with Bader charges (9 atoms, 7×7×7 k-mesh): 18 s on 4 vCPUs (Intel Xeon)."]}}